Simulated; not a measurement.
{"formula": "Sc5Te6", "space_group": "P-3m1", "property": "Bader charges", "method": {"name": "r²SCAN+rVV10, with Bader's analysis of the density", "program": "our DFT code", "known_error": "In our tests on over 100 crystals, our DFT code's and VASP's mean charges of an element differed by 0.01 e in the median, and by about 0.3 e at most, in perchlorates, where our DFT code's match a calculation with all the electrons."}, "notes": ["Sites are numbered by element in the order of the structure's list, and are given only where an element's atoms differ by 0.05 e or more.", "A Bader charge is not an oxidation state: in a salt it's usually smaller, and in an alloy it also counts how the atoms share the space.", "Our own script averages the atoms' charges, and gives any maximum of the density on a bond between two like atoms of a non-metal or metalloid to those atoms.", "Electrons between the atoms, as in an electride, count as an atom's unless the density has a maximum there.", "The values leave out spin–orbit coupling."], "values": {"mean_charges_e": {"Sc": 1.55, "Te": -1.29}, "charges_of_unlike_sites_e": {"Sc1": 1.6, "Sc2": 1.61, "Sc3": 1.54, "Sc4": 1.54}, "mean_basin_volumes_Å3": {"Sc": 12.2, "Te": 39.7}}, "structure": {"cell": {"a": 12.401, "c": 6.744}, "sites": [["Sc", "1a", 0, 0, 0], ["Sc", "2d", "1/3", "2/3", 0.4975], ["Sc", "6g", 0.329, 0, 0], ["Sc", "6h", 0.3372, 0, 0.5], ["Te", "6i", 0.1089, 0.8911, 0.2562], ["Te", "6i", 0.2242, 0.7758, 0.7521], ["Te", "6i", 0.4425, 0.5575, 0.2425]], "relaxed_in": "r²SCAN+rVV10", "starting_structure": "a guess, made by putting other elements into another crystal's structure, and relaxing or resizing it with learned potentials"}, "ground_state": {"method": "r²SCAN+rVV10", "program": "our DFT code", "energy_above_hull_meV_per_atom": 0, "magnetic_order": "none"}, "run_times": {"this_property": ["Our DFT code, r²SCAN+rVV10 single point with Bader charges (33 atoms, 128 k-points): 64 s on 16 vCPUs (AMD EPYC)."]}}